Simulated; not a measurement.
{"formula": "Y3Ni8Ir", "space_group": "R-3m", "property": "magnetic ground state among collinear orders", "method": {"name": "r²SCAN", "program": "dft", "known_error": "On metals of V to Ni other than oxides and halides in our tests, it told rightly whether a magnet has a net moment or is an antiferromagnet in 82 of 96, made strong magnets' net moments 14% too large on average, and gave moments to 13 of 22 that have no magnetic order. Its competing phases and elements may have used any of our builds. Put on one zero, their energies agreed within 0.13 meV per atom in nine of ten, but about one magnetic run in fifty ended in another state."}, "notes": ["The moments are spins alone, and a site's is that within a sphere whose radius is about 0.4 of its atom's shortest bond.", "A label such as Y1 counts that element's sites, in the structure's order.", "The values with spin–orbit coupling rest on a further run, with no atom moved and the spins started along c. All the others leave it out.", "Moments that are too large can reverse the polarisation's sign, as they do in iron.", "In our tests r²SCAN made most magnetic metals' net moments too large, a few by over half. A weak moment can be several times too large, and even a large one may not be real."], "caution": "Some of these results are doubtful; see the notes after them.", "values": {"magnetic_order": "ferromagnetic", "kind_of_order_is_decided_in_this_method": false, "net_moment_μB_per_formula_unit": 2.22, "magnetisation_T": 0.15, "site_moments_μB": {"Y1": -0.06, "Y2": -0.05, "Ni1": 0.38, "Ni2": 0.35, "Ir": 0.07}, "spin_polarisation_at_fermi_level_percent": -29, "with_spin_orbit": {"sizes_of_spin_moments_μB": {"Ni": 0.37}, "net_spin_moment_μB_per_formula_unit": 2.31}, "without_it_on_the_same_k_points": {"sizes_of_spin_moments_μB": {"Ni": 0.37}, "net_spin_moment_μB_per_formula_unit": 2.32}, "list_of_orders": [{"order": "parallel spins", "energy_meV_per_magnetic_atom": 0}, {"order": "spins opposed in none of the Ni2–Ni2 pairs at 3.91 Å and all at 4.57 Å", "energy_meV_per_magnetic_atom": 1.7}, {"order": "spins opposed in all of the Ni2–Ni2 pairs at 3.91 Å and none at 4.57 Å (0.2 μB on only 3/4 of the Ni)", "energy_meV_per_magnetic_atom": 10.7}, {"order": "no moments", "energy_meV_per_magnetic_atom": 11.5}]}, "structure": {"cell": {"a": 4.935, "c": 24.754}, "sites": [["Y", "3a", 0, 0, 0], ["Y", "6c", 0, 0, 0.1379], ["Ni", "6c", 0, 0, 0.3333], ["Ni", "18h", 0.1656, 0.8344, 0.2544], ["Ir", "3b", 0, 0, 0.5]], "relaxed_in": "r²SCAN", "starting_structure": "a guess, made by putting other elements into another crystal's structure, and relaxing or resizing it with learned potentials"}, "ground_state": {"method": "r²SCAN", "program": "dft", "energy_above_hull_meV_per_atom": 0}, "notes_on_the_results": {"notes": ["By their coarse meshes of k-points, the list's energies can be several meV off.", "The polarisation is averaged over about 0.1 eV, and is negative since it favours the minority spin.", "The magnetic order is undecided, since the lowest states are too close to rank with confidence. One of them has opposed spins and no net moment, and the values are for another. DFT often gives a metal weak moments that the real one lacks, so this one's may not be real.", "This is the lowest state found from 34 collinear starts. The list's distances and energies, per Ni, are from rougher runs with fewer k-points, on the structure relaxed from parallel spins. With the two compared states relaxed and with the full k-points, the best other state lies 1.6 meV per Ni higher."]}}